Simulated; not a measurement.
{"formula": "FrNb(AsO4)2", "space_group": "C2/m", "property": "Bader charges", "method": {"name": "r²SCAN, with Bader's analysis of the density", "program": "our DFT code", "known_error": "In our tests on over 100 crystals, our DFT code's and VASP's mean charges of an element differed by 0.01 e in the median, and by about 0.3 e at most, in perchlorates, where our DFT code's match a calculation with all the electrons."}, "notes": ["A Bader charge is not an oxidation state: in a salt it's usually smaller, and in an alloy it also counts how the atoms share the space.", "Our own script averages the atoms' charges, and gives any maximum of the density on a bond between two like atoms of a non-metal or metalloid to those atoms.", "The values leave out spin–orbit coupling.", "The remaining notes are on the crystal's structure and ground state.", "Nearly all the compounds of Fr from which the hull is built are copies of like elements' compounds, so a missing competing phase is likelier than usual.", "In a wide-gap oxide of Ti, V, Nb, Ta, Mo or W, the gap in r²SCAN is typically 0 to 15% below the measured edge of absorption, by our tests."], "values": {"mean_charges_e": {"Fr": 0.94, "Nb": 2.99, "As": 2.86, "O": -1.21}, "mean_basin_volumes_Å3": {"Fr": 42.0, "Nb": 8.8, "As": 8.2, "O": 17.3}}, "structure": {"cell": {"a": 8.841, "b": 5.482, "c": 9.164, "beta": 94.56}, "sites": [["Fr", "2a", 0, 0, 0], ["Nb", "2c", 0, 0, 0.5], ["As", "4i", 0.3649, 0, 0.6886], ["O", "4i", 0.2168, 0, 0.5571], ["O", "4i", 0.3189, 0, 0.857], ["O", "8j", 0.0278, 0.2531, 0.3502]], "relaxed_in": "r²SCAN", "starting_structure": "a guess, made by putting other elements into another crystal's structure, with its cell estimated from like compounds, by learned potentials and a fit to DFT's volumes"}, "ground_state": {"method": "r²SCAN", "program": "our DFT code", "energy_above_hull_meV_per_atom": 0, "magnetic_order": "none"}, "notes_on_the_results": {"notes": ["The basins leave out 7% of the cell, where the density is under 0.001 electrons per bohr³."]}, "run_times": {"this_property": ["Our DFT code, r²SCAN single point with Bader charges (12 atoms, 180 k-points): 46 s on 4 vCPUs (Intel Xeon)."]}}